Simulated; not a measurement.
{"formula": "LaBiRu2O7", "space_group": "Imma", "property": "a calculation that gave no result", "of": {"calculation": "magnetocrystalline anisotropy", "settings": {"functional": "r2SCAN", "self-consistent": false}}, "method": {"name": "magnetocrystalline anisotropy, for the crystal as relaxed in r²SCAN", "program": "dft"}, "notes": ["The remaining notes are on the crystal's structure and ground state.", "Without a U, r²SCAN can turn an insulating oxide or halide with moments into a metal.", "The magnetic orders were compared without spin–orbit coupling, which is strong on Ru, and can change which is lowest.", "r²SCAN can give a metal moments that are too large, or that the real one lacks, and can choose the wrong order."], "structure": {"cell": {"a": 7.311, "b": 7.422, "c": 10.391}, "sites": [["La", "4a", 0, 0, 0], ["Bi", "4c", 0.25, 0.25, 0.25], ["Ru", "4b", 0, 0, 0.5], ["Ru", "4d", 0.25, 0.25, 0.75], ["O", "4e", 0, 0.25, 0.127], ["O", "4e", 0, 0.25, 0.4245], ["O", "4e", 0, 0.25, 0.832], ["O", "16j", 0.1985, 0.0457, 0.6278]], "relaxed_in": "r²SCAN", "starting_structure": "a guess, made by putting other elements into another crystal's structure, and relaxing or resizing it with learned potentials"}, "ground_state": {"method": "r²SCAN", "program": "dft", "energy_above_hull_meV_per_atom": 15, "magnetic_order": "ferrimagnetic", "kind_of_order_is_decided_in_this_method": false}, "notes_on_the_results": {"notes": ["The anisotropy is not settled, since the spins' response to spin–orbit coupling comes out unstable. An unstable response may be the method's fault, or the calculated collinear order may be no minimum."]}, "run_times": {"this_calculation": ["r²SCAN single point with force-theorem magnetic anisotropy, stopped by an error, 3 runs (22 atoms, 5×5×5 k-mesh, spin-polarised): 73 s to 2.6 min each on 16 vCPUs (AMD EPYC), summing to 5.1 min."]}}